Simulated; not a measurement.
{"property": "local vibrational modes of a defect", "host": "4H-SiC", "formula": "SiC", "defect": "As on a site of Si paired with Cl on a site of C", "symbol": "As_Si–Cl_C", "charge": "0", "space_group_of_the_host": "P6_3mc", "series": ["Local modes of Cl on a site of C paired with another defect, in 4H-SiC", "Local modes of As_Si–Cl_C in 4H-SiC, by charge", "Local modes of As_Si–Cl_C(0) across hosts"], "method": "Every value is calculated by DFT, and not measured, in the plane-wave PAW program VASP 6.6.1, and is in the meta-GGA r²SCAN unless it's under another method's name. The cell has 96 sites, on the lattice of r²SCAN in our DFT code, with one mean-value k-point, a cutoff of 500 eV and the PAW files As_GW, C_GW_new, Cl_GW and Si. Each run began with a rough one in PBEsol. The form and spin that it starts from were the lowest at this charge in HSE06, in a search of many sites, shapes and spins in our DFT code, on an earlier build, in which this charge is stable for some Fermi levels. That leaves out states whose carrier spreads into the host's bands. Such a search misses a lower form in about 4% of cases. r²SCAN relaxed that start, and moved the light atom (Cl#1) by ±0.02 Å along three axes. The other force constants began as the perfect supercell's in r²SCAN, with guessed springs for new bonds. Those that a local mode needs were then calculated, by further moves along it, until at least 95% of it lay along calculated moves. That analysis is by our own code. To compare methods, the screened hybrid HSE06 and the GGAs PBEsol and RPBE were each set to relax the defect in that cell, and to move one light atom there along its stiffest axis. All keep that one lattice. Each method's own would change its values. There is no dispersion term, spin–orbit coupling, temperature or zero-point expansion of the lattice.", "lab_check": "For modes of heavier atoms, r²SCAN passed a check against 45 measured lines in semiconductors, with none in an oxide. It found no mode for one. Its harmonic values of the rest were 2.0% off on average and 9% at worst, and its changes between defects in one host were 8% off, with the right sign in 269 of the 270 that were over 3%. HSE06 was about 2% off, and PBEsol and RPBE 3 to 4% too low. Over both H and heavier atoms, 45 isotope shifts were 4.6% off. Most of the measured lines were read in abstracts, reviews and tables, and no mode in a gap of the host's bands was among them.", "known_error": "In 95 defects in oxides, nitrides and other crystals with wide gaps, a cell of about twice this size changed local modes by 0.5% on average and 2.6% at most, but for one that relaxed otherwise. A 2×2×2 k-mesh changed those of about 120 defects by 0.2% on average and 3% at most. Harder PAW files at 950 eV changed 115 defects' modes by 0.5% on average and 7% at most. Moving every atom changed three defects' by at most 0.2%. A mode near a band's edge can count as local in one cell and not in another, and one can be missed if it's weakly localised, above all in a gap, or if it lies mostly on a displaced neighbour. Under 1,000 cm⁻¹ HSE06's values, which come from its forces, are now and then rough. ", "definitions": "A local mode here lies outside the perfect crystal's phonon bands (over 1% above their top, or in a gap and 2.5% clear of them), and has at least 30% of its kinetic energy on the light atoms and their neighbours. The defect's other atoms may have modes of their own, which are given apart, and only where they were calculated and lie over 2% above the bands. The point group is that of the atoms within about 3 Å of the defect, to 0.05 Å. Modes that it makes degenerate are given as one, at their mean, since the cell's shape and its k-points can split them, and can lower the point group too. Wavenumbers are harmonic unless they're called anharmonic, and are for each element's commonest isotope. Whether a mode shows in infrared absorption or Raman scattering isn't calculated. A light atom's force constants and own wavenumbers are with every other atom held, along its three principal axes, and aren't lines of a spectrum. Its quartiles are those of the wavenumbers among which its kinetic energy along that axis is shared once all atoms move. Inside the host's bands these are rough, since they rest mostly on the perfect crystal's force constants, and are no sharp lines. A small v is a vacancy.", "notes": ["PBEsol has no values, as by our test it relaxed to another structure, or put the unpaired electrons elsewhere."], "structure_in_r²SCAN": {"shape": "One As lies 0.80 Å from a 4-fold site of Si, with 3 C at 1.92 Å and 3 Si at 2.51 to 2.52 Å. One Cl lies on a 4-fold site of C, with 3 Si at 2.19 to 2.56 Å and 1 As at 2.75 Å. Those two atoms are 2.75 Å apart. Of the host's other atoms, these have drawn together: Si–Si from 3.08 to 2.50 Å, Si–Si from 3.08 to 2.52 Å and Si–Si from 3.08 to 2.52 Å.", "point_group": "Cs", "atoms_Å": {"Cl#1": "0.000 0.000 0.000", "Si#2": "-1.803 -1.048 0.677", "Si#3": "1.806 -1.042 0.676", "Si#4": "0.005 2.429 0.800", "As#5": "0.002 0.007 -2.752"}, "largest_force_left_eV/Å": 0.003}, "electrons_in_r²SCAN": {"net_spin_μB": 0, "least_gap_within_one_spin_at_the_k_point_eV": 1.19, "energies_of_other_net_spins_above_it_unrelaxed_eV": {"2 μB": 0.92}}, "top_of_the_host's_phonon_bands_in_r²SCAN": "956 cm⁻¹, from the force constants of a perfect cell of 160 sites. Those lack the long-range field of the longest longitudinal optical waves, which may lie higher, or in a gap. Without that field a gap among the optical bands can also close, and a mode in it then isn't listed.", "local_modes": "In r²SCAN none was found about Cl#1, whose motion is shared among the host's own modes, or only weakly localised.", "light_atoms_in_r²SCAN": [{"atom": "Cl#1", "neighbours_Å": {"Si#3": 2.192, "Si#2": 2.192, "Si#4": 2.558}, "principal_axes": [{"axis": "-0.99 0.06 -0.08", "force_constant_eV/Å²": 12.1, "own_wavenumber_cm⁻¹": 307, "quartiles_cm⁻¹": [240, 290, 360]}, {"axis": "-0.10 -0.70 0.70", "force_constant_eV/Å²": 11.6, "own_wavenumber_cm⁻¹": 300, "quartiles_cm⁻¹": [240, 280, 330]}, {"axis": "-0.02 0.71 0.71", "force_constant_eV/Å²": 7.58, "own_wavenumber_cm⁻¹": 243, "quartiles_cm⁻¹": [180, 250, 270]}]}], "own_wavenumber_of_Cl#1_along_its_stiffest_axis": {"by_method_cm⁻¹": {"r²SCAN": 307, "HSE06": 309, "RPBE": 285}, "methods'_range_as_%_of_their_mean": 8.0}, "bonds_by_method_Å": {"mean from Cl#1 to Si#3 and Si#2": {"r²SCAN": 2.192, "HSE06": 2.189, "RPBE": 2.234}}, "host_crystal": {"primitive_cell_Å": ["3.0779 0.0000 0.0000", "-1.5390 2.6655 0.0000", "0.0000 0.0000 10.0772"], "supercell_matrices": {"96 sites": [[4, 2, 0], [-2, 2, 0], [1, 2, 1]]}}, "run_times": ["r²SCAN relaxation, force constants and local modes, in VASP, in the small cell (96 atoms): 810 s on 16 vCPUs (AMD EPYC).", "HSE06 relaxation and displacements, in VASP, in the small cell (96 atoms): 632 s on 32 vCPUs (Intel Xeon).", "PBEsol relaxation and displacements, in VASP, in the small cell (96 atoms): 384 s on 16 vCPUs (AMD EPYC).", "RPBE relaxation and displacements, in VASP, in the small cell (96 atoms): 198 s on 16 vCPUs (Intel Xeon).", "r²SCAN single point at another spin, in VASP, in the small cell (96 atoms): 120 s on 16 vCPUs (Intel Xeon)."]}